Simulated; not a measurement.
{"formula": "Fr2Rb5O2Br3", "space_group": "I4/mmm", "property": "effective masses", "method": {"name": "r²SCAN+rVV10 without spin–orbit coupling or phonons, as the bare bands' conductivity masses, averaged over each edge's carriers at 300 K", "program": "The DFT code and BoltzTraP2 26.3.1"}, "notes": ["A carrier's mass is the harmonic mean over directions.", "The distance to the next band is the least at one k-point, among the states within 0.1 eV of the edge.", "Values are capped at 50 mₑ. A heavier mass is only rough, and the interpolation's noise can make it far too light.", "The remaining notes are on the crystal's structure and ground state.", "Nearly all the compounds of Fr from which the hull is built are copies of like elements' compounds, so a missing competing phase is likelier than usual."], "caution": "Some of these results are doubtful; see the notes after them.", "values": {"electron_mass_mₑ": 0.36, "electron_masses_by_direction_mₑ": {"in the ab plane": 0.35, "along c": 0.38}, "electron_density_of_states_mass_mₑ": 0.35, "effective_density_of_conduction_states_at_300_K_per_cm3": 5.3e+18, "conduction_bottom_at": "Γ", "distance_to_the_next_conduction_band_eV": 0.85, "hole_mass_mₑ": 1.6, "hole_masses_by_direction_mₑ": {"in the ab plane": 1.1, "along c": "over 50"}, "hole_density_of_states_mass_mₑ": 5.1, "effective_density_of_valence_states_at_300_K_per_cm3": 2.9e+20, "valence_top_at": "Γ", "distance_to_the_next_valence_band_eV": 0.0}, "structure": {"cell": {"a": 5.456, "c": 28.695}, "sites": [["Fr", "4e", 0, 0, 0.1919], ["Rb", "2a", 0, 0, 0], ["Rb", "8g", 0, 0.5, 0.0916], ["O", "4e", 0, 0, 0.0958], ["Br", "2b", 0, 0, 0.5], ["Br", "4e", 0, 0, 0.3288]], "relaxed_in": "r²SCAN+rVV10", "starting_structure": "a guess, made by putting other elements into another crystal's structure, with its cell estimated from like compounds, by learned potentials and a fit to DFT's volumes"}, "ground_state": {"method": "r²SCAN+rVV10", "program": "dft", "energy_above_hull_meV_per_atom": 10, "magnetic_order": "none"}, "notes_on_the_results": {"notes": ["Holes, whose edge lies at Γ: 1.08 mₑ in the ab plane and 86 along c, with a harmonic mean of 1.62. Their density-of-states mass, with all bands and valleys, is 5.06 mₑ. Two bands meet at the edge, to within 5 meV.", "The gap of these bands, 0.91 eV, is well under HSE06's with spin–orbit coupling, 1.75, so their edges may be other states than the real ones, or have other shapes.", "The remaining notes are on the crystal's structure and ground state.", "At its size, the gap in r²SCAN+rVV10 is typically 20 to 40% too narrow, by our tests, and can be under half the real one."], "on_the_method": {"known_error": "These bands' gap is far from HSE06's, which our tests don't cover, and a light band's mass can then be off by a factor of two or more."}}, "run_times": {"this_property": ["r²SCAN+rVV10 single point with band energies, 6 runs (12 atoms, 64 k-points): from 15 s (bands at 21 k-points) to 64 s (bands at 320 k-points) on 16 vCPUs (Intel Xeon), summing to 4.1 min.", "r²SCAN+rVV10 single point with band energies (12 atoms, 64 k-points, bands at 1 k-point): 42 s on 4 vCPUs (Intel Xeon).", "BoltzTraP2, band interpolation and Boltzmann transport (12 atoms, 6 bands, 496 irreducible k-points): 9 s on 4 vCPUs (AMD EPYC).", "Together these used 68 vCPU-minutes."]}}